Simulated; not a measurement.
{"formula": "Cu2At3", "space_group": "Imm2", "property": "relaxed structure and formation energy", "method": {"name": "r²SCAN+rVV10", "program": "our DFT code", "known_error": "On compounds with a large volume per atom in our tests, it missed measured formation enthalpies by 0.06 eV per atom and volumes by 1.7% on average."}, "notes": ["A learned potential took the relaxation's first steps, and DFT finished it. No distortion of lower symmetry was looked for, except any that an order of spins or orbitals brings, so the crystal may be unstable against one.", "The values with spin–orbit coupling rest on a further run, with no atom moved. All the others leave it out. In our tests on six compounds, our DFT code and VASP differed by 0.01 eV per atom on average in the coupling's effect on the formation energy.", "The hull is built from a list of measured and predicted phases of these elements, in the same method. Most of those were relaxed by a learned potential and then loosely by DFT, which in a few left the potential's cell as it was.", "The states at the Fermi level are averaged over about 0.1 eV.", "A label such as At1 counts that element's sites, in the structure's order.", "Nearly all the compounds of At from which the hull is built are copies of like elements' compounds, so a missing competing phase is likelier than usual.", "Spin–orbit coupling, left out unless a result names it, is strong in At. In our r²SCAN tests it raised four astatides' formation energies by 0.2 eV per At atom, lowered KAtF₄'s by as much, and narrowed the astatides' gaps by up to 0.9 eV.", "Astatine has no stable isotope, so this crystal is radioactive."], "caution": "Some of these results are doubtful; see the notes after them.", "structure": {"cell": {"a": 4.197, "b": 12.74, "c": 6.08}, "sites": [["Cu", "4d", 0, 0.1636, 0], ["At", "2a", 0, 0, 0.2602], ["At", "4d", 0, 0.3409, 0.2304]], "relaxed_in": "r²SCAN+rVV10", "before_relaxation": {"source": "a guess, made by putting other elements into another crystal's structure, with its cell estimated from like compounds, by learned potentials and a fit to DFT's volumes", "space_group": "Imm2", "cell": {"a": 4.266, "b": 12.973, "c": 6.216}, "sites": [["Cu", "4d", 0, 0.1628, 0], ["At", "2a", 0, 0, 0.2492], ["At", "4d", 0, 0.334, 0.2412]]}}, "values": {"formation_energy_eV_per_atom": -0.013, "energy_above_hull_meV_per_atom": 5, "band_gap_eV": 0.0, "states_at_fermi_level_per_eV_per_atom": 0.73, "unenhanced_sommerfeld_coefficient_mJ_per_K2_per_mol_of_atoms": 1.73, "density_g_per_cm3": 7.73, "volume_Å3_per_atom": 32.51, "magnetic_order": "none", "formation_energy_with_spin_orbit_eV_per_atom": 0.025, "band_gap_with_spin_orbit_eV": 0.0, "states_at_fermi_level_with_spin_orbit_per_eV_per_atom": 0.5, "dimensions_of_bonding": 3, "is_polar": true, "nearest_neighbours_Å": {"Cu–At": 2.62}, "neighbours": {"Cu": "4 At (1 at 2.62 and 3 at 2.66 Å) [CuAt₄ tetrahedron, angles 104 to 111°]", "At1": "2 Cu at 2.62 Å (106° apart)", "At2": "3 Cu at 2.66 Å"}, "lowest_mixture_of_other_formulas": [{"formula": "Cu5At7", "space_group": "C2", "share_of_atoms": 0.96, "formation_energy_eV_per_atom": -0.02, "structure_is_by_analogy": true}, {"formula": "At", "share_of_atoms": 0.04}], "energy_above_that_mixture_meV_per_atom": 5}, "notes_on_the_results": {"notes": ["The formation energy is relative to fcc Cu and solid At₂ (a calculated form, as the solid has never been made).", "An estimate puts this formula's other structure higher. It rests on a stored DFT result in our DFT code's r²SCAN, shifted by a fit to the scale of our DFT code's r²SCAN+rVV10. Only the shift depends on a structure that a learned potential relaxed.", "The relaxed crystal is itself among the listed phases, one built by analogy with a form of Cu₂Br₃.", "No lower state came from starting with parallel or opposed spins.", "Spin–orbit coupling's change in the states at the Fermi level is so large that it may come from a sharp peak in the density of states, and is then unreliable."]}, "run_times": {"relaxation_and_ground_state": ["The learned potential PET-MAD, first guess at the structure, which DFT may not use (5 atoms): 12 s on 4 vCPUs (AMD EPYC).", "Our DFT code, r²SCAN+rVV10 single point, 8 runs (5 atoms): from 17 s (192 k-points, light settings) to 2.1 min (192 k-points, spin-polarised, light settings) on 4 vCPUs (Intel Xeon), summing to 7.1 min.", "Our DFT code, r²SCAN+rVV10 single point, 4 runs (10 atoms, spin-polarised, light settings): from 34 s to 78 s (both of those: 96 k-points) on 16 vCPUs (Intel Xeon), summing to 3.5 min.", "Our DFT code, r²SCAN+rVV10 relaxation (5 atoms, 240 k-points, 13 steps): 2.5 min on 16 vCPUs (Intel Xeon).", "Our DFT code, r²SCAN+rVV10 single point with band energies (5 atoms, 320 k-points, bands at 210 k-points): 30 s on 16 vCPUs (Intel Xeon).", "Our DFT code, r²SCAN+rVV10 single point with density of states (5 atoms, 135 k-points, 1,080-point k-mesh for the density of states): 65 s on 4 vCPUs (Intel Xeon).", "Our DFT code, r²SCAN+rVV10+SOC single point with density of states (5 atoms, 135 k-points, 1,080-point k-mesh for the density of states): 1.9 min on 16 vCPUs (Intel Xeon).", "Together these used 2.8 vCPU-hours."]}}